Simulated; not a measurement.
{"series": "The 180° wall on (010), with the tetragonal pattern reversed and the polar layers in register, which is locally Pbca, moving so that the threefold oxygens pass through the cations' plane, into the next tetrahedron along c, in ZrO₂ with about 19% of its Zr replaced, in arrangement 1", "what_changes": "the guests", "about": "These values are gathered from the members' own records, and the series may have further members that aren't given here. A pair of members is compared in the methods that have both. The methods disagree on it if two put it in opposite orders, each by more than any stated margin, and it's otherwise too close to tell if one is within that margin. Signs are counted likewise. A percentage is null where the mean size is within the margin. Agreement between methods doesn't show that they're right.", "quantities": [{"quantity": "the wall's energy, in mJ/m²", "methods_and_checks": ["Plane-wave PAW DFT at 0 K in the DFT code. The structures are r²SCAN+rVV10's, and the other methods are single points on those, scaled to their own lattices. No directly measured wall energy was found to check these against."], "members": [{"member": "Ce", "r²SCAN+rVV10": -17.0, "r²SCAN": -4.0, "PBEsol": -10.0, "LDA": -18.0, "HSE06": 9.0}, {"member": "Ti", "r²SCAN+rVV10": 15.0, "r²SCAN": 31.0, "PBEsol": 15.0, "LDA": -1.0, "HSE06": 40.0}], "agreement": {"margin": 10.0, "all methods": {"on_each_member's_sign": {"agree": 0, "disagree": 0, "too_close_to_tell": 2}, "on_each_pair's_order": {"agree": 1, "disagree": 0}}, "r²SCAN against r²SCAN+rVV10": {"on_each_member's_sign": {"agree": 1, "disagree": 0, "too_close_to_tell": 1}, "on_each_pair's_order": {"agree": 1, "disagree": 0}, "mean_difference": 14.5, "mean_absolute_difference_as_percent_of_the_mean_size": 90.6, "mean_absolute_difference_in_changes_between_members_as_percent_of_their_mean_size": 9.4}, "PBEsol against r²SCAN+rVV10": {"on_each_member's_sign": {"agree": 1, "disagree": 0, "too_close_to_tell": 1}, "on_each_pair's_order": {"agree": 1, "disagree": 0}, "mean_difference": 3.5, "mean_absolute_difference_as_percent_of_the_mean_size": 21.9, "mean_absolute_difference_in_changes_between_members_as_percent_of_their_mean_size": 21.9}, "LDA against r²SCAN+rVV10": {"on_each_member's_sign": {"agree": 1, "disagree": 0, "too_close_to_tell": 1}, "on_each_pair's_order": {"agree": 1, "disagree": 0}, "mean_difference": -8.5, "mean_absolute_difference_as_percent_of_the_mean_size": 53.1, "mean_absolute_difference_in_changes_between_members_as_percent_of_their_mean_size": 46.9}, "HSE06 against r²SCAN+rVV10": {"on_each_member's_sign": {"agree": 1, "disagree": 0, "too_close_to_tell": 1}, "on_each_pair's_order": {"agree": 1, "disagree": 0}, "mean_difference": 25.5, "mean_absolute_difference_as_percent_of_the_mean_size": 159.4, "mean_absolute_difference_in_changes_between_members_as_percent_of_their_mean_size": 3.1}}}, {"quantity": "the mean barrier to one step of the wall, in mJ/m²", "methods_and_checks": ["Plane-wave PAW DFT at 0 K in the DFT code. The structures are r²SCAN+rVV10's, and the other methods are single points on those, scaled to their own lattices. These barriers are for a periodic cell, and none has been checked against a measurement. In AlN eight defects' effects on one changed by 100% of their mean size, on average, in a cell of twice the area."], "members": [{"member": "Ce", "r²SCAN+rVV10": 272.0, "r²SCAN": 278.0, "PBEsol": 271.0, "LDA": 296.0, "HSE06": 302.0}, {"member": "Ti", "r²SCAN+rVV10": 198.0, "r²SCAN": 220.0, "PBEsol": 188.0, "LDA": 183.0, "HSE06": 255.0}], "agreement": {"margin": 10.0, "all methods": {"on_each_member's_sign": {"agree": 2, "disagree": 0}, "on_each_pair's_order": {"agree": 1, "disagree": 0}}, "r²SCAN against r²SCAN+rVV10": {"on_each_member's_sign": {"agree": 2, "disagree": 0}, "on_each_pair's_order": {"agree": 1, "disagree": 0}, "mean_difference": 14.0, "mean_absolute_difference_as_percent_of_the_mean_size": 6.0, "mean_absolute_difference_in_changes_between_members_as_percent_of_their_mean_size": 21.6}, "PBEsol against r²SCAN+rVV10": {"on_each_member's_sign": {"agree": 2, "disagree": 0}, "on_each_pair's_order": {"agree": 1, "disagree": 0}, "mean_difference": -5.5, "mean_absolute_difference_as_percent_of_the_mean_size": 2.3, "mean_absolute_difference_in_changes_between_members_as_percent_of_their_mean_size": 12.2}, "LDA against r²SCAN+rVV10": {"on_each_member's_sign": {"agree": 2, "disagree": 0}, "on_each_pair's_order": {"agree": 1, "disagree": 0}, "mean_difference": 4.5, "mean_absolute_difference_as_percent_of_the_mean_size": 8.3, "mean_absolute_difference_in_changes_between_members_as_percent_of_their_mean_size": 52.7}, "HSE06 against r²SCAN+rVV10": {"on_each_member's_sign": {"agree": 2, "disagree": 0}, "on_each_pair's_order": {"agree": 1, "disagree": 0}, "mean_difference": 43.5, "mean_absolute_difference_as_percent_of_the_mean_size": 18.5, "mean_absolute_difference_in_changes_between_members_as_percent_of_their_mean_size": 36.5}}}]}